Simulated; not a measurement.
{"property": "nucleation of a metal on a surface: a small cluster, flat against heaped", "metal": "Co", "atoms": 3, "substrate": "bare monoclinic ZrO₂(-111)", "series": ["Co clusters on bare monoclinic ZrO₂(-111), by the number of atoms", "Clusters of 3 atoms on bare monoclinic ZrO₂(-111), by the metal", "Clusters of 3 Co atoms, by the substrate"], "slab": "The slab was cut from the bulk crystal, with 3 trilayers, of which the lowest is held. Its back is bare and relaxed. Its cell has 108 atoms.", "method": "Plane-wave PAW DFT, with a dipole correction, a 2×2 k-mesh and 0.03 eV of Gaussian smearing, from which the energies are extrapolated to none. r²SCAN+rVV10 (cutoff 570 eV) chose the structures. PBEsol (510 eV) and rev-vdW-DF2 (510 eV) relaxed those again wherever they give a value, with no wider search. All are on r²SCAN+rVV10's lattice. In the DFT code each final energy had a search for lower electronic states with collinear spins, which doesn't try every magnetic order. There is no spin–orbit, zero-point or thermal term, and no vibrations were calculated. The free atom is in each method's lowest state, which needn't be the real atom's.", "search": "The learned potentials PET-MAD-S v1.6.0 and PET-OMat-S v1.0.0 (with D3) and a third one relaxed 370 random, grown and altered starts, and any that split or came within 4.3 Å of its periodic image was dropped. r²SCAN+rVV10 at 450 eV on a 1×1 k-mesh shifted off Γ began to relax 20 of their low structures, and went on with 9, of which 3 had the full settings. A potential also chose some of the relaxations' steps, but every structure here ends on DFT's own forces (at most 0.06 eV/Å, or 0.08 in the other relaxed methods).", "definitions": "A cluster is heaped if an atom sits on top of others, or stands over 1.2 Å above one and clearly further from the slab, so an upright one counts. Any other is called flat, and can be tilted, puckered or even three-dimensional. Either may be a saddle. One under which a bond of the slab has parted counts apart, as reacted. Reactions, alloying and defects weren't searched for. But for their difference, the energies are of the lower of flat and heaped, and a positive binding is a gain.", "known_errors": "This method missed our own marks against measurements. In r²SCAN+rVV10, dimers' binding on metals had a median error of 47% (0.09 eV; always guessing the measured median gives 34%), too strong in 6 of 14, with the right sign in 10 of 11 changes over 0.1 eV. Lone atoms' binding, nearly all on metals, had a median error of 26% (0.53 eV; always guessing the measured median gives 15%), too strong in 21 of 26, with the right sign in 48 of 62 changes over 0.1 eV. Whether the flat cluster of six is the lower gave the observed wetting in 50 of 59 pairs, and wrongly said 'wets' in 9 and 'does not wet' in 0, while guessing that metals alone are wetted gets 50. No nitride, silica or passivated face was among these. A search of twice the effort from another seed, on 25 random pairs of this sort, ended over 0.1 eV lower for 8 of 129 structures and as much higher for 1 (by at most 1.2 eV, or 11% of that one's binding against free atoms). It found 6 forms that the first hadn't, and missed 3. With a denser mesh (and a metal one layer thicker) or a wider sheet, the binding per atom of 12 clusters of four against free atoms moved by at most 0.09 eV (2%). Heaped less flat moved by at most 0.11 eV (10% of its mean size), but for one case whose new search missed the lowest heap, by 2.0 eV.", "doubts": ["Some of these results are doubtful; see the notes after them."], "energies_eV": {"heaped less flat, for the whole cluster (positive if flat is lower)": {"r²SCAN+rVV10": 0.55, "PBEsol": 0.31, "rev-vdW-DF2": 0.2}, "binding per atom, against lone adatoms": {"r²SCAN+rVV10": 0.92, "PBEsol": 1.46, "rev-vdW-DF2": 1.3}, "binding of the last atom, against a lone adatom": {"r²SCAN+rVV10": 1.4, "PBEsol": 2.32, "rev-vdW-DF2": 2.04}, "energy per atom over the bulk metal": {"r²SCAN+rVV10": 1.92, "PBEsol": 2.23, "rev-vdW-DF2": 2.08}, "binding per atom, against free atoms": {"r²SCAN+rVV10": 2.98, "PBEsol": 3.59, "rev-vdW-DF2": 3.09}}, "agreement_on_the_sign": {"heaped less flat, for the whole cluster (positive if flat is lower)": "all 3 methods agree", "binding per atom, against lone adatoms": "all 3 methods agree"}, "structures_in_r²SCAN+rVV10": {"surface_cell_ang": [[11.97, 0.0], [-4.98, 11.11]], "flat": {"shape": "planar", "raised_atoms": 0, "distances_between_neighbours_ang": [2.27, 2.42, 2.44], "each_atom's_nearest_in_the_slab_ang": ["O 1.98", "O 2.01, O 2.20", "O 1.96"], "heights_over_the_clean_slab's_highest_atom_but_H_ang": [0.78, 0.63, 0.96], "largest_move_of_a_slab_atom_but_H_ang": 0.38, "bader_charge_e": 0.44, "atoms'_Hirshfeld_moments_muB": [1.7, 2.0, 1.7], "moment_of_the_cell_muB": 5.0, "highest_filled_and_lowest_empty_level_on_the_mesh_from_the_vacuum_eV": [-4.18, -3.07], "binding_within_the_cluster_lifted_off_and_frozen_eV": 4.33, "binding_of_that_frozen_cluster_to_the_slab_eV": 4.61, "distance_to_its_periodic_image_ang": 9.6, "atoms_from_its_middle_ang": ["Co -1.04 -0.86 -0.01", "Co -0.32 1.28 -0.16", "Co 1.36 -0.42 0.17"], "nearest_slab_atoms_ang": ["O 2.48 -1.31 -1.17", "O -1.50 -1.41 -1.85", "O -0.55 3.19 -0.75", "O -0.72 1.02 -2.31", "Zr 0.49 -0.80 -2.16", "Zr 0.66 2.61 -2.34", "Zr -2.73 0.41 -1.93", "Zr 3.60 0.69 -1.65", "O -1.21 -3.87 -0.78", "O -3.90 -1.20 -1.22", "O 2.48 2.62 -1.28", "Zr -2.80 -3.09 -1.72", "O 1.77 0.73 -2.94"]}, "heaped": {"shape": "planar", "raised_atoms": 1, "distances_between_neighbours_ang": [2.22, 2.22, 2.96], "each_atom's_nearest_in_the_slab_ang": ["O 1.95, O 2.06", "O 2.04, O 2.06", "Zr 3.07, O 3.17, O 3.36"], "heights_over_the_clean_slab's_highest_atom_but_H_ang": [0.62, 0.52, 1.79], "largest_move_of_a_slab_atom_but_H_ang": 0.41, "bader_charge_e": 0.44, "atoms'_Hirshfeld_moments_muB": [1.7, 1.7, 2.0], "moment_of_the_cell_muB": 5.0, "highest_filled_and_lowest_empty_level_on_the_mesh_from_the_vacuum_eV": [-4.0, -2.91], "binding_within_the_cluster_lifted_off_and_frozen_eV": 3.95, "binding_of_that_frozen_cluster_to_the_slab_eV": 4.43, "distance_to_its_periodic_image_ang": 9.6, "atoms_from_its_middle_ang": ["Co 0.29 -1.51 -0.36", "Co 0.45 1.44 -0.46", "Co -0.74 0.07 0.81"], "nearest_slab_atoms_ang": ["O 0.12 -3.38 -0.91", "O 0.49 1.29 -2.49", "O 0.61 3.43 -0.95", "O -0.33 -1.15 -2.29", "Zr 1.71 -0.52 -2.37", "Zr -1.52 0.65 -2.10", "Zr -1.63 -2.78 -1.92", "Zr 1.85 2.91 -2.51", "O -2.12 2.82 -1.50", "O -2.73 -0.94 -1.44", "O 2.12 -2.55 -2.92"]}}, "lone_adatom": {"binding_against_the_free_atom_eV": {"r²SCAN+rVV10": 2.06, "PBEsol": 2.12, "rev-vdW-DF2": 1.79}, "in_r²SCAN+rVV10": {"each_atom's_nearest_in_the_slab_ang": ["O 1.92"], "heights_over_the_clean_slab's_highest_atom_but_H_ang": [0.76], "largest_move_of_a_slab_atom_but_H_ang": 0.19, "bader_charge_e": 0.2, "atoms'_Hirshfeld_moments_muB": [2.7], "moment_of_the_cell_muB": 3.0, "highest_filled_and_lowest_empty_level_on_the_mesh_from_the_vacuum_eV": [-4.47, -2.85]}}, "free_atom's_unpaired_electrons": {"r²SCAN+rVV10": 3.0, "PBEsol": 3.0, "rev-vdW-DF2": 3.0, "HSE06+D3(BJ)": 3.0}, "bulk_metal_cohesive_energy_eV": {"r²SCAN+rVV10": 4.89, "PBEsol": 5.82, "rev-vdW-DF2": 5.17}, "fcc_Co_over_the_hcp_that_is_the_reference_eV": {"r²SCAN+rVV10": -0.04, "PBEsol": 0.02, "rev-vdW-DF2": 0.02}, "clean_slab_in_r²SCAN+rVV10": {"band_edges_from_the_vacuum_on_a_2x2_mesh_through_Gamma_eV": [-6.85, -2.73]}, "other_runs": "Those of the lone adatom, the clean slab and the other references are in this pair's record of two atoms, and each smaller cluster's in its own.", "notes_on_the_results": {"doubts": ["With 1 Co a reacted structure lies lower in r²SCAN+rVV10, so the intact ones that the energies use are only metastable."]}, "run_times": ["relaxations with a learned potential, and not DFT, 4 runs (111 atoms): 1 to 16 s each on one shared H100.", "search for a cluster's structures on the learned potential PET-MAD-S v1.6.0 (111 atoms): 642 s on 8 vCPUs (AMD EPYC).", "search for a cluster's structures on the learned potential PET-OMat-S v1.0.0 (111 atoms): 654 s on 8 vCPUs (AMD EPYC).", "r²SCAN+rVV10 points of a first look at a cluster, in the DFT code, 10 runs (111 atoms): 195 to 733 s each on 8 vCPUs (AMD EPYC, AMD EPYC 9755, Intel Xeon).", "r²SCAN+rVV10 points of a first look at a cluster (first steps chosen on PET-MAD-S v1.6.0, corrected to them), in the DFT code, 3 runs (111 atoms): 371 to 913 s each on 8 vCPUs (AMD EPYC 9755, Intel Xeon).", "r²SCAN+rVV10 points of a first look at a cluster (first steps chosen on PET-OMat-S v1.0.0, corrected to them), in the DFT code, 7 runs (111 atoms): 325 to 1,082 s each on 8 vCPUs (AMD EPYC, AMD EPYC 9755, Intel Xeon).", "r²SCAN+rVV10 points that relax a cluster, in the DFT code, 3 runs (111 atoms): 276 to 391 s each on 8 vCPUs (AMD EPYC, Intel Xeon).", "r²SCAN+rVV10 points that relax a cluster (first steps chosen on PET-OMat-S v1.0.0, corrected to them), in the DFT code, 5 runs (111 atoms): 692 to 5,199 s each on 8 vCPUs (AMD EPYC, Intel Xeon).", "r²SCAN+rVV10 points that relax a cluster (first steps chosen on PET-MAD-S v1.6.0, corrected to them), in the DFT code (111 atoms): 2,424 s on 8 vCPUs (Intel Xeon).", "r²SCAN+rVV10 points that relax a cluster, with the search for lower states, in the DFT code, 2 runs (111 atoms): 1,383 to 5,811 s each on 16 vCPUs (AMD EPYC, Intel Xeon).", "r²SCAN+rVV10 points that relax a cluster, with the search for lower states (first steps chosen on PET-OMat-S v1.0.0, corrected to them), in the DFT code (111 atoms): 1,689 s on 16 vCPUs (Intel Xeon).", "PBEsol points that relax a cluster, with the search for lower states, in the DFT code, 2 runs (111 atoms): 789 to 2,043 s each on 16 vCPUs (AMD EPYC, Intel Xeon).", "rev-vdW-DF2 points that relax a cluster, with the search for lower states, in the DFT code, 2 runs (111 atoms): 647 to 1,728 s each on 16 vCPUs (AMD EPYC, Intel Xeon).", "r²SCAN+rVV10 single points of a cluster lifted off its slab, with the search for lower states, in the DFT code, 2 runs (3 atoms): 376 to 422 s each on 8 vCPUs (AMD EPYC)."]}